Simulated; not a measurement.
{"formula": "Cs3(NH3)4H3", "space_group": "I-43d", "property": "band gap", "method": {"name": "HSE06, without phonons or spin–orbit coupling, but for the values that name the coupling", "program": "dft", "known_error": "In our tests on crystals other than halides to which it gave 4 to 6 eV, HSE06 missed 14 measured band gaps by 0.4 eV on average, nearly always too narrow, and 28 edges of absorption by as much, either way."}, "values": {"band_gap_eV": 5.23, "gap_type": "direct", "valence_top_at": "Γ", "conduction_bottom_at": "Γ", "least_direct_gap_eV": 5.23, "band_gap_with_spin_orbit_eV": 5.2}, "structure": {"cell": {"a": 10.396}, "sites": [["Cs", "12a", 0.375, 0, 0.25], ["N", "16c", 0.0977, 0.0977, 0.0977], ["H", "12b", 0.875, 0, 0.25], ["H", "48e", 0.0205, 0.0601, 0.147]], "relaxed_in": "r²SCAN", "starting_structure": "a guess, made by putting other elements into another crystal's structure, and relaxing or resizing it with learned potentials"}, "ground_state": {"method": "r²SCAN", "program": "dft", "energy_above_hull_meV_per_atom": 0, "band_gap_eV": 4.52, "magnetic_order": "none"}, "notes_on_the_results": {"notes": ["The gap with spin–orbit coupling is HSE06's, less the 0.03 eV that the coupling takes from the gap in r²SCAN on this structure."]}, "run_times": {"this_property": ["HSE06 single point with band energies (44 atoms, 2×2×2 k-mesh, bands at 2 k-points): 21 s on 16 vCPUs (AMD EPYC).", "r²SCAN+SOC single point with band energies (44 atoms, 3×3×3 k-mesh, with a search for the band edges over many further k-points): 44 s on 16 vCPUs (AMD EPYC).", "Together these used 17 vCPU-minutes.", "Of these, the runs added for a study of the band edges with spin–orbit coupling (methods run: r²SCAN+SOC) used 12 vCPU-minutes.", "A calculation may also rest on runs that weren't added for it."]}}